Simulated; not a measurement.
{"formula": "Sr3Al4O9", "space_group": "P-1", "property": "orbital make-up of the electronic states", "method": {"name": "r²SCAN, with Löwdin's projections of the states", "program": "our DFT code", "known_error": "In our tests on 61 crystals, our DFT code and VASP agreed within 0.05 eV on a centre and 1 point on a share nine times in ten, but another choice of orbitals often changes a share by 10 to 60% of itself, and typically moves a centre by 0.1 eV, or by 0.3 for an early metal's d and 0.7 for a metal's p."}, "notes": ["Our DFT code projects the states on free atoms' orbitals, made orthogonal by Löwdin's method, and our own script averages over energy, so counts and shares are approximate.", "A shell's centre is the mean energy of the middle 80% of its filled states, over all its element's atoms, and its marks are the means around their 10% and 90% points. Its count includes its share of the bonds, so a formally empty shell has one too.", "What a shell has below the lowest energy that is counted, as in the 2s bands of N, O and F, is left out, so its count can be short.", "Energies are from the valence-band top, and states are counted down to −12 eV. A shell may have gaps between its marks, so its centre is a mean and needn't be a level. Weight in a distant band can pull a mark far out, and the centre too.", "The shares of the highest filled and the lowest empty state are means over any states that are degenerate with them. Those within 0.3 eV can differ, since a flatter band nearby can outweigh that state.", "The empty d shell of Sr is projected on for the shares, and not for the counts.", "The d shell of Sr is wide enough to take in part of the neighbours' states, so its weight in the filled states can be too high.", "The remaining notes are on the crystal's structure and ground state.", "The gap in r²SCAN is typically 20 to 30% too narrow, by our tests."], "caution": "Some of these results are doubtful; see the notes after them.", "values": {"filled_shells": {"Al 3p": {"electrons_per_atom": 0.7, "centre_eV": -2.84, "lower_mark_eV": -4.1, "upper_mark_eV": -1.3}, "O 2p": {"electrons_per_atom": 5.3, "centre_eV": -1.74, "lower_mark_eV": -3.9, "upper_mark_eV": -0.4}}, "shares_within_0.3_eV_of_the_valence_band_top_percent": {"O 2p": 92, "Sr 4d": 4, "Al 3p": 1, "the rest": 3}, "shares_within_0.3_eV_of_the_conduction_band_bottom_percent": {"Sr 4d": 6, "O 2p": 3, "Al 3p": 2, "the rest": 89}, "shares_of_the_highest_filled_state_percent": {"O 2p": 94, "Sr 4d": 3, "Al 3p": 1, "the rest": 2}, "shares_of_the_lowest_empty_state_percent": {"Sr 4d": 5, "Al 3p": 1, "O 2p": 1, "the rest": 93}}, "structure": {"cell": {"a": 6.63, "b": 7.902, "c": 9.542, "alpha": 84.88, "beta": 73.11, "gamma": 73.84}, "sites": [["Sr", "2i", 0.0526, 0.0565, 0.1901], ["Sr", "2i", 0.1812, 0.5687, 0.1693], ["Sr", "2i", 0.3081, 0.2129, 0.4568], ["Al", "2i", 0.2556, 0.7387, 0.4395], ["Al", "2i", 0.3306, 0.5546, 0.7354], ["Al", "2i", 0.3986, 0.1757, 0.8008], ["Al", "2i", 0.4335, 0.8121, 0.9189], ["O", "2i", 0.0265, 0.8098, 0.3748], ["O", "2i", 0.2057, 0.7212, 0.63], ["O", "2i", 0.2137, 0.3771, 0.7786], ["O", "2i", 0.2586, 0.0195, 0.8881], ["O", "2i", 0.297, 0.6557, 0.901], ["O", "2i", 0.3024, 0.2384, 0.1959], ["O", "2i", 0.3903, 0.5237, 0.3621], ["O", "2i", 0.4152, 0.8036, 0.1063], ["O", "2i", 0.4347, 0.8819, 0.3815]], "relaxed_in": "r²SCAN", "starting_structure": "a guess, made by putting other elements into another crystal's structure, and relaxing or resizing it with learned potentials"}, "ground_state": {"method": "r²SCAN", "program": "our DFT code", "energy_above_hull_meV_per_atom": 0, "magnetic_order": "none"}, "notes_on_the_results": {"notes": ["The rest of the states lies in shells that aren't named, such as most elements' outer s, or in no orbital, as between the atoms. At the conduction-band bottom it is so large that the named shells are a poor description. Most metals' empty p shells aren't projected on, so their neighbours' counts and shares take in part of that weight."]}, "run_times": {"this_property": ["Our DFT code, r²SCAN single point with density of states, 2 runs (32 atoms, 48 k-points, 432-point k-mesh for the density of states): 1.8 to 2.5 min each on 16 vCPUs (AMD EPYC).", "Of these, the runs added for the analysis of the shells used 41 vCPU-minutes.", "Of these, the runs added for the analysis of the band edges used 28 vCPU-minutes."]}}